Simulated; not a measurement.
{"reaction": "Ni(acac)2 + HCOOH → Ni(HCOO)(acac) + Hacac", "what": "Protolysis in the gas: the HCOO of HCOOH takes the place of acac on Ni, and that leaves with its H.", "abbreviations": {"Hacac": "acetylacetone (enol), C5H8O2", "acac": "acetylacetonate, C5H7O2", "HCOO": "formate"}, "about": "One reaction of two uncharged molecules in the gas. The first is a precursor for atomic layer or chemical vapour deposition, a fragment of one or the product of its earlier exchanges, and the other a co-reactant, etchant, by-product or radical that it may meet. Such reactions run where doses overlap, and are only analogues of those on a surface. The reaction was listed by rule, so the same pair may react faster in another way, and its molecules may never have been made. Each is taken as a monomer, though some, such as BH3 and many of Al's, dimerise. Formulas show which atoms are joined, and no multiple bonds.", "method": {"program": "PySCF 2.15.1, in Gaussian basis sets with density fitting. Elements beyond Kr have scalar-relativistic core potentials, and lighter ones no relativity.", "search": "The learned potential OrbMol-v2 searched each molecule's shapes, conformers and spins. It sought the path from random guesses with the bonds half made, and by drawing the free molecules together, and followed each saddle down on both sides. Isomers of one complex are taken to interconvert freely.", "structures": "The lowest few forms of each molecule and the lowest path's saddles were relaxed in ωB97X-D3(BJ), in def2-TZVP with def2-SVP on C and H. So were that path's intermediates, and the reactants' complex and the deepest one where the potential binds them by over 34 kJ/mol, in one whole spin. That functional also gave the harmonic vibrations (by finite differences), the dipoles, the Mayer bond orders and the Hirshfeld charges, whose free atoms are spherical, spin-restricted Hartree–Fock ones. A structure that is marked as repeated is ωB97X-V's instead, as are its vibrations.", "energies": "Single points on those structures in def2-TZVPD, with no counterpoise correction. ωB97M-V is the main method, and each molecule has the spin that is lowest in it. Open shells are unrestricted, and so is a singlet saddle, pair's complex or molecule with a partly filled d shell, where ωB97X-D3(BJ) finds that lower. Those states were tested for stability only in that functional, from which the others start. The d⁰ molecules of Cr, Ru and Os were tested too, unless a doubt says otherwise, but are taken as open shells only where all four functionals prefer that by 8 kJ/mol or more, since exact exchange favours it. Other singlet molecules are restricted and untested. r²SCAN has no exact exchange, and usually puts barriers too low. Spin–orbit coupling is left out, but for the levels of free O, OH and halogen atoms, which are from separate first-order PBE0 runs in our DFT code.", "thermal_terms": "Ideal gases at 1 bar, of rigid rotors with unscaled harmonic vibrations, each in one conformer. The entropy of modes under about 100 cm⁻¹ is damped by Grimme's formula. All the methods share these terms.", "rates": "Transition-state theory from the free reactants over each saddle, with Eckart's tunnelling. That is in series with their meeting, as hard spheres 5 Å across, and with the products' parting, by detailed balance with such a meeting (or for a single product, with its falling apart at kT/h). They're forward rates, in the limit of high pressure, with any complex in a steady state. An error of 10 kJ/mol changes one eightfold at 300 °C. The shared entropies' error can be tenfold too, and isn't in the spread."}, "known_errors": ["Against measurements on small molecules, ωB97M-V missed three of our five marks. Its reaction enthalpies are off by 7 kJ/mol on average (8%) in 27 cases with no transition metal, which passed, and by 20 (24%) in 14 with one, which missed. Its 16 rates of abstraction are off threefold on average, which passed. Its 12 other rates are off twentyfold, and their changes between like cases by 106%, which missed. The worst are its only two of transition metals: Ti(NMe2)4 with NH3 is ten million times too slow, for no known reason, and Fe(CO)4 with H2, which changes spin, 20,000 times too fast. Its 20 activation energies are off by 7 kJ/mol (42%), which missed. In that order CCSD(T), which lacks that Ti case, is off by 6%, 16%, elevenfold, eightfold and 21%. Four more cases have no calculated rate. Nearly all the rates are of silanes and germanes, and none is of Mo, W, Ru, Rh or Ir, nor of an exchange between centres, a silylation, an addition to an oxo or a transfer of O.", "In 47 random cases with a rate, most of them small, a separate search from other random starts gave one over ten times higher in 1 (2%), by 300,000 times, and over ten times lower in 2.", "DFT refines only the potential's lowest saddle for a stage, unless that fails. "], "molecules": {"Ni(acac)2": {"spin": "triplet", "other_spins_over_it_kJ_mol": {"singlet": {"ωB97M-V": 2.5, "PW6B95-D3(BJ)": -3.7, "PBE0-D3(BJ)": 3.9, "r²SCAN-D4": -16.6}}, "reacting_bonds": ["Ni–O 1.93 Å, order 0.53; summed over that group's 2 donor atoms, 1.03"], "charges_e": ["Ni +0.42"], "dipole_D": 0.79, "symmetry_number": 2}, "HCOOH": {"spin": "singlet", "reacting_bonds": ["H–O 0.97 Å, order 0.95"], "dipole_D": 1.52, "symmetry_number": 1}, "Ni(HCOO)(acac)": {"spin": "triplet", "other_spins_over_it_kJ_mol": {"singlet, as one determinant that mixes spins (⟨S²⟩ is 0.39 in ωB97M-V), so the pure spin's gap can be twice this": {"ωB97M-V": 4.4, "PW6B95-D3(BJ)": -1.0, "PBE0-D3(BJ)": 5.9, "r²SCAN-D4": -10.7}}, "reacting_bonds": ["Ni–O 2.04 Å, order 0.48; summed over that group's 2 donor atoms, 0.96"], "charges_e": ["Ni +0.47"], "dipole_D": 3.26, "symmetry_number": 1}, "Hacac": {"spin": "singlet", "reacting_bonds": ["H–O 1.01 Å, order 0.86"], "dipole_D": 3.23, "symmetry_number": 1}}, "reaction_enthalpy_at_298_K_kJ_mol": {"ωB97M-V": 30.6, "PW6B95-D3(BJ)": 29.9, "PBE0-D3(BJ)": 30.1, "r²SCAN-D4": 31.9, "range": "2.0 kJ/mol, 7% of their mean size", "signs": "agree"}, "of_which_zero_point_kJ_mol": 0.3, "reaction_entropy_at_298_K_J_mol_K": 18.3, "ωB97M-V_reaction_free_energy_at_1_bar_kJ_mol": {"100 °C": 23.6, "200 °C": 21.5, "300 °C": 19.5, "400 °C": 17.4}, "paths": [{"whole_spin": "triplet", "tries": 176, "path": "The lowest that one search found. A lower one may exist.", "another_search": "Those tries were in two searches, of which the other gave a path that DFT didn't confirm whole.", "stages": [{"repeated": "So it was repeated in ωB97X-V, which gave any structure and vibrations here. ", "saddle_between": "the reactants' complex and the products' complex, by descents in DFT", "imaginary_mode_cm-1": "108i", "enthalpy_over_the_free_reactants_at_298_K_kJ_mol": {"ωB97M-V": -7.3, "PW6B95-D3(BJ)": 3.3, "PBE0-D3(BJ)": 1.9, "r²SCAN-D4": -6.7, "range": "10.6 kJ/mol, of values near zero", "signs": "differ"}, "of_which_zero_point_kJ_mol": -2.8, "entropy_at_298_K_J_mol_K": -181.0, "parting": ["Ni–O 2.05 Å, order 0.33; summed over that group's 2 donor atoms, 0.54", "H–O 1.49 Å, order 0.21"], "forming": ["Ni–O 2.07 Å, order 0.40; summed over that group's 2 donor atoms, 0.59", "H–O 1.04 Å, order 0.73"], "charge_on_the_first_reactants_atoms_e": 0.17, "spin_on_them": 1.93, "structure_Å": "Ni 0.00 0.00 0.00; C 2.94 -2.62 -1.52; H 3.77 -1.89 -1.57; H 2.97 -3.27 -2.40; H 3.09 -3.22 -0.61; C 1.63 -1.87 -1.39; O 1.57 -1.07 -0.40; C 0.61 -2.10 -2.33; H 0.82 -2.82 -3.12; C -0.67 -1.49 -2.33; C -1.66 -1.87 -3.40; H -1.98 -0.95 -3.92; H -2.55 -2.31 -2.93; H -1.25 -2.58 -4.13; O -1.08 -0.64 -1.48; C 2.51 2.37 2.88; H 3.24 3.18 2.77; H 3.02 1.44 3.18; H 1.80 2.62 3.68; C 1.76 2.12 1.61; O 0.87 1.10 1.72; C 1.98 2.81 0.46; H 2.72 3.62 0.50; C 1.36 2.57 -0.84; C 1.72 3.53 -1.95; H 2.80 3.49 -2.13; H 1.18 3.26 -2.86; H 1.46 4.56 -1.65; O 0.59 1.63 -1.09; O -1.12 -1.06 1.38; C -1.83 -0.10 1.75; H -2.72 -0.30 2.39; O -1.58 1.11 1.44; H -0.14 1.36 1.70"}]}], "rates": {"caution": "Some of these results are doubtful; see the notes after them.", "°C": [100, 200, 300, 400], "log10_rate_constant_cm3_per_molecule_and_s": {"ωB97M-V": [-14.9, -14.9, -14.9, -14.9], "PW6B95-D3(BJ)": [-16.4, -16.1, -15.9, -15.7], "PBE0-D3(BJ)": [-16.2, -15.9, -15.8, -15.6], "r²SCAN-D4": [-15.0, -15.0, -15.0, -14.9], "range": [1.5, 1.2, 1.0, 0.8]}, "ωB97M-V_log10_chance_per_collision": [-5.4, -5.5, -5.6, -5.6], "ωB97M-V_limited_at_300_°C_by": "a saddle", "ωB97M-V_tunnelling_factor_at_the_highest_saddle": [1.0, 1.0, 1.0, 1.0], "notes_on_the_results": {"caution": ["The other search's path has no rate, and may lie lower, so the real rate may be far higher than the one given."]}}, "doubts": ["Some of these results are doubtful; see the notes after them."], "notes_on_the_results": {"doubts": ["Ni(acac)2 is lower as a singlet in PW6B95-D3(BJ) (4 kJ/mol) and r²SCAN-D4 (17 kJ/mol), but every method's values are for the triplet.", "Ni(HCOO)(acac) is lower as a singlet in r²SCAN-D4 (11 kJ/mol), but every method's values are for the triplet.", "Its highest saddle lies below the free reactants in electronic energy, where transition-state theory overstates the rate. No barrier was sought on the way into the complex before it.", "The other search's path has no rate, and may lie lower, so the real rate may be far higher than the one given."]}, "run_times": ["search over shapes, conformers and spins, with the learned potential OrbMol-v2 (29 atoms): 203 s on 16 vCPUs (AMD EPYC).", "ωB97X-D3(BJ) relaxations and vibrations, and single points in four functionals, in PySCF (29 atoms): 9,470 s on 16 vCPUs (AMD EPYC).", "search over shapes, conformers and spins, with the learned potential OrbMol-v2, 3 runs (5 to 19 atoms): 21 to 179 s each on 4 vCPUs (AMD EPYC).", "ωB97X-D3(BJ) relaxations and vibrations, and single points in four functionals, in PySCF (5 atoms): 63 s on 4 vCPUs (AMD EPYC).", "ωB97X-D3(BJ) relaxations and vibrations, and single points in four functionals, in PySCF, 2 runs (15 to 19 atoms): 399 to 6,204 s each on 8 vCPUs (AMD EPYC).", "search for a reaction's path, with the learned potential OrbMol-v2, 2 runs (34 atoms): 2,139 to 2,535 s each on 16 vCPUs (AMD EPYC).", "ωB97X-D3(BJ) saddle search and vibrations, and single points in four functionals, in PySCF (34 atoms): 24,832 s on 32 vCPUs (AMD EPYC).", "ωB97X-V saddle search and vibrations, and single points in four functionals, in PySCF (34 atoms): 41,859 s on 32 vCPUs (AMD EPYC).", "ωB97X-D3(BJ) relaxation of a complex, its vibrations, and single points in four functionals, in PySCF, 2 runs (34 atoms): 11,094 to 12,648 s each on 32 vCPUs (AMD EPYC, Intel Xeon).", "ωB97X-V relaxation of a complex, its vibrations, and single points in four functionals, in PySCF, 2 runs (34 atoms): 17,229 to 19,623 s each on 32 vCPUs (AMD EPYC, Intel Xeon).", "a saddle search in PySCF, with no result as it passed its time limit: 60,004 s on 32 vCPUs (AMD EPYC).", "a saddle search in PySCF, with no result as it passed its time limit: 60,004 s on 60 vCPUs (AMD EPYC)."]}